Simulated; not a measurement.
{"series": "O replaced by 2 Br, on bare tetragonal SrTiO₃(001), SrO-ended", "what_changes": "the coverage", "about": "These values are gathered from the members' own records, and the series may have further members that aren't given here. A pair of members is compared in the methods that have both. The methods disagree on it if two put it in opposite orders, each by more than any stated margin, and it's otherwise too close to tell if one is within that margin. Signs are counted likewise. A percentage is null where the mean size is within the margin. Agreement between methods doesn't show that they're right.", "quantities": [{"quantity": "the mean energy of O(surface) + 2 HBr(g) → 2 Br(surface) + H₂O(g), in eV", "methods_and_checks": ["r²SCAN+rVV10, on the lowest structures that a search on learned potentials and DFT's relaxations found. A mean or a change counts from the starting surface. RPBE, rev-vdW-DF2 and HSE06 are single points on the r²SCAN+rVV10 structures and lattice, and of those only rev-vdW-DF2 has dispersion. The cell keeps the untreated lattice, so a modified layer can be strained. Energies have no zero-point, thermal or spin–orbit terms, and none is a barrier. These values haven't been checked against measurements."], "members": [{"member": "0.8 per nm², or 1/4 for each (1×1) cell of the unreconstructed face (a tetragonal cell, with twice the cubic one's area)", "note": "The added atoms lie on the surface, and break none of its back bonds.", "r²SCAN+rVV10": -3.92, "RPBE": -3.57, "rev-vdW-DF2": -3.6, "HSE06": -3.83}, {"member": "2.5 per nm², or 3/4 for each (1×1) cell of the unreconstructed face (a tetragonal cell, with twice the cubic one's area)", "note": "Back bonds broken in the cell, besides those of the atoms that were exchanged: 8. Added atoms that lie beneath a neighbour: 1. Atoms other than H, N, O, S and halogens that lie over 1.2 Å from the starting places that they best match: 1 Sr (up to 2.8 Å; 1 lifted by over 1.5 Å, and at most 2.3).", "r²SCAN+rVV10": -3.26, "RPBE": -2.87, "rev-vdW-DF2": -2.98, "HSE06": -3.17}, {"member": "5.0 per nm², or 3/2 for each (1×1) cell of the unreconstructed face (a tetragonal cell, with twice the cubic one's area)", "note": "Back bonds broken in the cell, besides those of the atoms that were exchanged: 16. Added atoms that lie beneath a neighbour: 6. Atoms other than H, N, O, S and halogens that lie over 1.2 Å from the starting places that they best match: 4 Sr (up to 5.2 Å; 4 lifted by over 1.5 Å, and at most 4.0). New bonds among the surface's own atoms: 2 Sr–O.", "r²SCAN+rVV10": -2.5, "RPBE": -2.1, "rev-vdW-DF2": -2.26, "HSE06": -2.39}], "agreement": {"margin": 0.03, "all methods": {"on_each_member's_sign": {"agree": 3, "disagree": 0}, "on_each_pair's_order": {"agree": 3, "disagree": 0}}, "RPBE against r²SCAN+rVV10": {"on_each_member's_sign": {"agree": 3, "disagree": 0}, "on_each_pair's_order": {"agree": 3, "disagree": 0}, "mean_difference": 0.38, "mean_absolute_difference_as_percent_of_the_mean_size": 11.8, "mean_absolute_difference_in_changes_between_members_as_percent_of_their_mean_size": 3.5}, "rev-vdW-DF2 against r²SCAN+rVV10": {"on_each_member's_sign": {"agree": 3, "disagree": 0}, "on_each_pair's_order": {"agree": 3, "disagree": 0}, "mean_difference": 0.28, "mean_absolute_difference_as_percent_of_the_mean_size": 8.7, "mean_absolute_difference_in_changes_between_members_as_percent_of_their_mean_size": 5.6}, "HSE06 against r²SCAN+rVV10": {"on_each_member's_sign": {"agree": 3, "disagree": 0}, "on_each_pair's_order": {"agree": 3, "disagree": 0}, "mean_difference": 0.0967, "mean_absolute_difference_as_percent_of_the_mean_size": 3.0, "mean_absolute_difference_in_changes_between_members_as_percent_of_their_mean_size": 1.4}}}, {"quantity": "the rise of the vacuum level over the slab's inside, in eV", "methods_and_checks": [{"for": ["0.8 per nm², or 1/4 for each (1×1) cell of the unreconstructed face (a tetragonal cell, with twice the cubic one's area)"], "about": "r²SCAN+rVV10, on the lowest structures that a search on learned potentials and DFT's relaxations found. A mean or a change counts from the starting surface. RPBE, rev-vdW-DF2 and HSE06 are single points on the r²SCAN+rVV10 structures and lattice, and of those only rev-vdW-DF2 has dispersion. The cell keeps the untreated lattice, so a modified layer can be strained. Energies have no zero-point, thermal or spin–orbit terms, and none is a barrier. These values haven't been checked against measurements."}, {"for": ["2.5 per nm², or 3/4 for each (1×1) cell of the unreconstructed face (a tetragonal cell, with twice the cubic one's area)", "5.0 per nm², or 3/2 for each (1×1) cell of the unreconstructed face (a tetragonal cell, with twice the cubic one's area)"], "about": "r²SCAN+rVV10, on the lowest structures that a search on learned potentials and DFT's relaxations found. A mean or a change counts from the starting surface. RPBE, rev-vdW-DF2 and HSE06 are single points on the r²SCAN+rVV10 structures and lattice, and of those only rev-vdW-DF2 has dispersion. The cell keeps the untreated lattice, so a modified layer can be strained. Energies have no zero-point, thermal or spin–orbit terms, and none is a barrier. These values haven't been checked against measurements. A rebuilt layer's shift of levels depends on the structure that its search ended in, which all the methods share. In 76 such layers a second search moved it by a mean 22% (0.24 eV) in r²SCAN+rVV10, and by up to 2 eV, with a change of sign. It moved 78 plain overlayers' shifts by a mean 4%, and seven of those by 0.05 to 0.5 eV."}], "members": [{"member": "0.8 per nm², or 1/4 for each (1×1) cell of the unreconstructed face (a tetragonal cell, with twice the cubic one's area)", "r²SCAN+rVV10": 1.86, "RPBE": 1.81, "rev-vdW-DF2": 1.76, "HSE06": 1.92}, {"member": "2.5 per nm², or 3/4 for each (1×1) cell of the unreconstructed face (a tetragonal cell, with twice the cubic one's area)", "r²SCAN+rVV10": 3.28, "RPBE": 3.19, "rev-vdW-DF2": 3.09, "HSE06": 3.35}, {"member": "5.0 per nm², or 3/2 for each (1×1) cell of the unreconstructed face (a tetragonal cell, with twice the cubic one's area)", "r²SCAN+rVV10": 2.27, "RPBE": 2.25, "rev-vdW-DF2": 2.14, "HSE06": 2.29}], "agreement": {"margin": 0.03, "all methods": {"on_each_member's_sign": {"agree": 3, "disagree": 0}, "on_each_pair's_order": {"agree": 3, "disagree": 0}}, "RPBE against r²SCAN+rVV10": {"on_each_member's_sign": {"agree": 3, "disagree": 0}, "on_each_pair's_order": {"agree": 3, "disagree": 0}, "mean_difference": -0.0533, "mean_absolute_difference_as_percent_of_the_mean_size": 2.2, "mean_absolute_difference_in_changes_between_members_as_percent_of_their_mean_size": 4.9}, "rev-vdW-DF2 against r²SCAN+rVV10": {"on_each_member's_sign": {"agree": 3, "disagree": 0}, "on_each_pair's_order": {"agree": 3, "disagree": 0}, "mean_difference": -0.14, "mean_absolute_difference_as_percent_of_the_mean_size": 5.7, "mean_absolute_difference_in_changes_between_members_as_percent_of_their_mean_size": 6.3}, "HSE06 against r²SCAN+rVV10": {"on_each_member's_sign": {"agree": 3, "disagree": 0}, "on_each_pair's_order": {"agree": 3, "disagree": 0}, "mean_difference": 0.05, "mean_absolute_difference_as_percent_of_the_mean_size": 2.0, "mean_absolute_difference_in_changes_between_members_as_percent_of_their_mean_size": 3.5}}}, {"quantity": "the energy to take off SrBr₂(g), in eV", "methods_and_checks": ["r²SCAN+rVV10. Each value is one local removal from the lowest structure that a search found, with ligands from within 5 Å. What stays behind was only relaxed, so a value is an upper bound, and can jump by several eV between members with the atom that was within reach and how well its hole heals. All the methods share those structures, so their agreement doesn't make such a jump a trend in etching. None has been checked against a measurement. RPBE, rev-vdW-DF2 and HSE06 are single points on the r²SCAN+rVV10 structures and lattice, and of those only rev-vdW-DF2 has dispersion. The cell keeps the untreated lattice, so a modified layer can be strained. Energies have no zero-point, thermal or spin–orbit terms, and none is a barrier."], "members": [{"member": "0.8 per nm², or 1/4 for each (1×1) cell of the unreconstructed face (a tetragonal cell, with twice the cubic one's area)", "note": "Bonds cut: 4 Sr–O and 5 Sr–Br. It had 1 of its 2 ligands, and took 1 from other atoms.", "r²SCAN+rVV10": 6.19, "RPBE": 4.32, "rev-vdW-DF2": 5.68, "HSE06": 5.2}, {"member": "2.5 per nm², or 3/4 for each (1×1) cell of the unreconstructed face (a tetragonal cell, with twice the cubic one's area)", "note": "Bonds cut: 1 Sr–O and 4 Sr–Br. It had 2 of its 2 ligands already.", "r²SCAN+rVV10": 3.66, "RPBE": 2.25, "rev-vdW-DF2": 3.39, "HSE06": 2.9}, {"member": "5.0 per nm², or 3/2 for each (1×1) cell of the unreconstructed face (a tetragonal cell, with twice the cubic one's area)", "note": "Bonds cut: 7 Sr–Br. It had 2 of its 2 ligands already.", "r²SCAN+rVV10": 3.4, "RPBE": 1.75, "rev-vdW-DF2": 3.1, "HSE06": 2.57}], "agreement": {"margin": 0.03, "all methods": {"on_each_member's_sign": {"agree": 3, "disagree": 0}, "on_each_pair's_order": {"agree": 3, "disagree": 0}}, "RPBE against r²SCAN+rVV10": {"on_each_member's_sign": {"agree": 3, "disagree": 0}, "on_each_pair's_order": {"agree": 3, "disagree": 0}, "mean_difference": -1.64, "mean_absolute_difference_as_percent_of_the_mean_size": 37.2, "mean_absolute_difference_in_changes_between_members_as_percent_of_their_mean_size": 16.5}, "rev-vdW-DF2 against r²SCAN+rVV10": {"on_each_member's_sign": {"agree": 3, "disagree": 0}, "on_each_pair's_order": {"agree": 3, "disagree": 0}, "mean_difference": -0.36, "mean_absolute_difference_as_percent_of_the_mean_size": 8.2, "mean_absolute_difference_in_changes_between_members_as_percent_of_their_mean_size": 8.6}, "HSE06 against r²SCAN+rVV10": {"on_each_member's_sign": {"agree": 3, "disagree": 0}, "on_each_pair's_order": {"agree": 3, "disagree": 0}, "mean_difference": -0.86, "mean_absolute_difference_as_percent_of_the_mean_size": 19.5, "mean_absolute_difference_in_changes_between_members_as_percent_of_their_mean_size": 8.2}}}]}